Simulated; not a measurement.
{"film": "IrAl", "space_group": "Pm-3m (221)", "method": "Exact exchange with the random phase approximation (RPA) on PBEsol's orbitals, in our DFT code, on rev-vdW-DF2's structures, with a screening cutoff of 400 eV whose convergence wasn't tested. Fermi–Dirac smearing of 0.1 eV is roughly taken out by the mean of the energy and the free energy, which wasn't tested against narrower widths. The RPA's values haven't been checked against measurements. The functionals beside it: Plane-wave PAW DFT in our DFT code, with no Hubbard U or spin–orbit coupling. rev-vdW-DF2 made the structures, and the other functionals are single points on those. Each energy had a search for lower electronic states, and is extrapolated to no smearing. optB88-vdW is close kin to rev-vdW-DF2, so their agreement shows little, and RPBE has no dispersion, which leaves layered and molecular crystals strained or unbound. VASP repeats three of the functionals on the same structures and meshes, at 600 eV, with its GW datasets for the transition metals, as the lower of runs with and without spin.", "static_energy_of_formation_from_the_solid_elements_in_eV_an_atom": {"by_mesh": [{"k_meshes": {"IrAl": "7×7×7", "Ir": "9×9×9", "Al": "9×9×9"}, "RPA": -1.001}, {"k_meshes": {"IrAl": "9×9×9", "Ir": "12×12×12", "Al": "12×12×12"}, "RPA": -1.0}, {"k_meshes": {"IrAl": "11×11×11", "Ir": "15×15×15", "Al": "14×14×14"}, "RPA": -0.999}], "functionals": {"rev-vdW-DF2": -0.927, "r²SCAN+rVV10": -1.019, "optB88-vdW": -0.95, "RPBE": -0.92}, "functionals_in_VASP": {"rev-vdW-DF2": -0.933, "r²SCAN+rVV10": -1.032, "optB88-vdW": -0.952}}, "VASP's_as_a_percentage_of_dft's": {"rev-vdW-DF2": 100.6, "r²SCAN+rVV10": 101.3, "optB88-vdW": 100.2}, "functionals_as_percentages_of_the_RPA_on_its_finest_mesh": {"rev-vdW-DF2": 93, "r²SCAN+rVV10": 102, "optB88-vdW": 95, "RPBE": 92}, "structure_in_rev-vdW-DF2": {"cell": {"a_Å": 3.006, "b_Å": 3.006, "c_Å": 3.006, "alpha": 90.0, "beta": 90.0, "gamma": 90.0}, "fractional_positions": "Al 0.0000 0.0000 0.0000; Ir 0.5000 0.5000 0.5000"}, "run_times": ["the RPA on PBEsol's orbitals, in our DFT code, 6 runs (1 to 2 atoms): 8 to 18 s each on one H200.", "the RPA on PBEsol's orbitals, in our DFT code, 3 runs (1 atoms): 9 to 10 s each on one H100."]}